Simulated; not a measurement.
{"formula": "Pt2AuGe4", "space_group": "R-3m", "property": "orbital make-up of the electronic states", "method": {"name": "r²SCAN, with Löwdin's projections of the states", "program": "our DFT code", "known_error": "In our tests on 61 crystals, our DFT code and VASP agreed within 0.05 eV on a centre and 1 point on a share nine times in ten, but another choice of orbitals often changes a share by 10 to 60% of itself, and typically moves a centre by 0.1 eV, or by 0.3 for an early metal's d and 0.7 for a metal's p."}, "notes": ["Our DFT code projects the states on free atoms' orbitals, made orthogonal by Löwdin's method, and our own script averages over energy, so counts and shares are approximate.", "A shell's centre is the mean energy of the middle 80% of its filled states, over all its element's atoms, and its marks are the means around their 10% and 90% points. Its count includes its share of the bonds, so a formally empty shell has one too.", "Energies are from the Fermi level, and states are counted down to −12 eV, or −17 for Ge 4s and Ge 4p. A shell may have gaps between its marks, so its centre is a mean and needn't be a level. Weight in a distant band can pull a mark far out, and the centre too.", "Densities of states are of both spins, and are converged to about 5%, except beside narrow peaks and in dips. Those at the Fermi level are averaged over about 0.1 eV, so beside a steep edge they take in its tail.", "The rest of the states lies in shells that aren't named, such as most elements' outer s, or in no orbital, as between the atoms. Most metals' empty p shells aren't projected on, so their neighbours' counts and shares take in part of that weight.", "These states are calculated without spin–orbit coupling, which would split Au 5d and Pt 5d."], "structure": {"cell": {"a": 4.095, "c": 26.62}, "sites": [["Pt", "6c", 0, 0, 0.1023], ["Au", "3a", 0, 0, 0], ["Ge", "6c", 0, 0, 0.1988], ["Ge", "6c", 0, 0, 0.3897]], "relaxed_in": "r²SCAN", "starting_structure": "a guess, made by putting other elements into a known structure and scaling its cell"}, "values": {"filled_shells": {"Pt 5d": {"electrons_per_atom": 8.9, "centre_eV": -4.38, "lower_mark_eV": -6.8, "upper_mark_eV": -2.3}, "Au 5d": {"electrons_per_atom": 9.6, "centre_eV": -4.95, "lower_mark_eV": -6.4, "upper_mark_eV": -3.2}, "Ge 4s": {"electrons_per_atom": 1.6, "centre_eV": -8.65, "lower_mark_eV": -11.5, "upper_mark_eV": -2.1}, "Ge 4p": {"electrons_per_atom": 2.6, "centre_eV": -4.09, "lower_mark_eV": -8.3, "upper_mark_eV": -0.8}}, "states_at_the_fermi_level_per_eV_per_atom": 0.32, "mean_states_per_eV_per_atom_in_ranges_from_the_fermi_level": {"−1.5 to 0 eV": 0.37, "−0.3 to 0 eV": 0.3, "0 to 0.3 eV": 0.36, "0 to 1.5 eV": 0.37}, "shares_at_the_fermi_level_percent": {"Ge 4p": 55, "Pt 5d": 17, "Ge 4s": 14, "Au 5d": 6, "the rest": 8}, "states_at_the_fermi_level_per_eV_per_atom_of_its_element": {"Pt 5d": 0.19, "Au 5d": 0.14, "Ge 4s": 0.08, "Ge 4p": 0.31}}, "ground_state": {"method": "r²SCAN", "program": "our DFT code", "energy_above_hull_meV_per_atom": 61, "magnetic_order": "none"}, "notes_on_the_results": {"notes": ["Within 1.5 eV of the Fermi level the density of states, per eV and atom and averaged over about 0.1 eV, is highest (0.52) at +1.35 eV. Within 1.5 eV of the Fermi level it is lowest (0.29) at −0.25 eV."]}, "run_times": {"this_property": ["Our DFT code, r²SCAN single point with density of states (7 atoms, 10×10×10 k-mesh, 19×19×19 k-mesh for the density of states): 56 s on 16 vCPUs (Intel Xeon)."]}}